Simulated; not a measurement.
{"material": "P4₂/mnm PbO₂(100) on Pbca HfO₂(001)", "family": "junctions of semiconductors and insulators", "design": {"substrate": "HfO2 Pbca", "film": "PbO2", "fit": 1}, "method": "Our DFT code. r²SCAN+rVV10 with PAW at 480 eV and a dipole correction, on two stoichiometric slabs that meet at one interface, in vacuum. A metal's slab is about 12 Å thick, and another's about 18 to 22 Å, or less in the densest crystals. The learned potential PET-MAD, with D3, thins the strained film, relaxes each slab's far face, and searches the placings of a few stored endings. It moves a magnetic metal, and some other magnets, only as a whole, and those thin as a usual metal does. For up to three pairs of endings, DFT then relaxes up to 6 Å on each side of the interface, with the rest of the film rigid, and the same atoms of each slab alone. The values are those of the pair with the highest work of separation less the cost of its two cuts, which is the potential's less what the bare slabs gain in DFT. Band edges are the unstrained bulk crystals' in HSE06, plus spin–orbit shifts from r²SCAN in VASP where an element is as heavy as Cu (in a magnet, only with Se, Br, Te or I). They are lined up by the atoms' potentials in each slab's middle, and followed to the interface along any field there. Where a metal's carriers enter r²SCAN's own bands, they are read just behind the relaxed atoms. The crystals were relaxed once beforehand in VASP's r²SCAN+rVV10, and PET-MAD ranked their faces.", "check_against_measurements": {"summary": "The valence offsets were compared with published measurements on 103 pairs, whatever face was measured, and the conduction offsets on 40, many of them derived from measured gaps. They were 0.91 and 0.93 eV off (root mean square). Half of the valence offsets were within 0.38 eV, but 19 missed by over 1 eV, and the worst by 3.9 eV. Sorted afterwards, those with a face that is said to be made neutral by a partly filled plane, or with a warning of a field, did no better than predicting no change, and those with a gap of over 6 eV were about 1.2 eV off. The work and the dipole are unchecked. About a fifth of the library was added after this comparison: most of its magnets, ordered alloys and semimetals, every crystal of over 24 atoms, and those with Pr, Nd or a noble gas.", "properties": {"valence offset": {"bar": "missed, with a mean error in a change of 0.92 eV, against a bar of 0.35 and 1.76 for predicting no change", "least_change_taken_as_resolved": "0.95 eV"}, "conduction offset": {"bar": "missed, with a mean error in a change of 0.70 eV, against a bar of 0.35 and 1.42 for predicting no change", "least_change_taken_as_resolved": "0.95 eV"}}}, "no_result": "PbO₂ has no gap in HSE06 with spin–orbit coupling.", "run_times": ["structure search with the learned potential PET-MAD and D3 (165 atoms): 357 s on 16 vCPUs (AMD EPYC).", "r²SCAN+rVV10 potentials and edges of a bulk crystal in our DFT code, 2 runs (6 to 24 atoms): 12 to 19 s each on 16 vCPUs (Intel Xeon).", "HSE06 band edges of a bulk crystal in our DFT code (24 atoms): 25 s on 60 vCPUs (AMD EPYC).", "HSE06 band edges of a bulk crystal in our DFT code (6 atoms): 9 s on 16 vCPUs (AMD EPYC)."]}